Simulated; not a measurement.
{"formula": "EuAl3CmO7", "space_group": "Cmm2", "property": "plasma frequency and Fermi velocity", "method": {"name": "r²SCAN", "program": "The DFT code and BoltzTraP2 26.3.1", "known_error": "In our tests on 28 metals, its plasma frequencies missed the measured ones by 13% in the median and were mostly too high, most of all in the magnets Fe and FeSn, at 1.7 and 2.6 times the measured."}, "notes": ["BoltzTraP2 interpolated the bands from 283 irreducible k-points. The sums over the Fermi surface are at 300 K, without spin–orbit coupling. The plasma frequency is Drude's, unscreened. All electrons are taken to have one mean free path λ, which isn't calculated. Correlations that make electrons heavier are left out.", "In reality an actinide's 5f bands are much changed by spin–orbit coupling and by correlation, which are left out, so these figures are only a rough guide wherever those bands reach the Fermi level.", "r²SCAN puts europium's filled 4f states too high, so the real crystal may be a semiconductor, with no Fermi surface.", "These are the figures of the magnetic order that is given, and can change much with that order.", "The remaining notes are on the crystal's structure and ground state.", "Nearly all the compounds of Cm from which the hull is built are copies of like elements' compounds, so a missing competing phase is likelier than usual.", "r²SCAN can make the volume of a compound of divalent Eu 5% too small.", "r²SCAN can choose the wrong magnetic order in a metal."], "caution": "Some of these results are doubtful; see the notes after them.", "structure": {"cell": {"a": 11.064, "b": 11.08, "c": 5.17}, "sites": [["Eu", "4e", 0, 0.1604, 0], ["Al", "4c", 0.25, 0.25, 0.4928], ["Al", "4d", 0.1456, 0, 0.5288], ["Al", "4e", 0, 0.3577, 0.4509], ["Cm", "4d", 0.3383, 0, 0.9776], ["O", "2a", 0, 0, 0.6512], ["O", "2b", 0, 0.5, 0.3013], ["O", "4d", 0.1528, 0, 0.1951], ["O", "4e", 0, 0.3682, 0.7867], ["O", "8f", 0.1259, 0.2908, 0.3014], ["O", "8f", 0.2165, 0.1232, 0.6871]], "relaxed_in": "r²SCAN", "starting_structure": "a guess, made by putting other elements into another crystal's structure, with its cell estimated from like compounds, by learned potentials and a fit to DFT's volumes"}, "values": {"plasma_frequency_eV": 0.37, "rms_fermi_velocity_1e5_m_per_s": 1.46, "resistivity_times_mean_free_path_1e-16_ohm_m2": null, "lowest_plasma_frequency_eV": 0.36, "highest_plasma_frequency_eV": 0.38, "resistivity_times_mean_free_path_along_best_axis_1e-16_ohm_m2": 948, "resistivity_times_mean_free_path_along_worst_axis_1e-16_ohm_m2": null, "spin_polarisation_of_current_percent": 34}, "ground_state": {"method": "r²SCAN", "program": "dft", "energy_above_hull_meV_per_atom": 2, "magnetic_order": "ferrimagnetic", "kind_of_order_is_decided_in_this_method": false}, "notes_on_the_results": {"notes": ["The plasma frequency is 0.38 eV along b, 0.37 along a and 0.36 along c, with a root mean square of 0.37.", "The resistivity times λ is 948 × 10⁻¹⁶ Ω m² along b, 1000 along a and 1100 along c, with a harmonic mean of 1000. A product of over 999 isn't given as a value, since it is only rough, and the k-mesh's noise can make it far too low.", "The mean plasma frequency is 0.21 eV for the spin of the positive moments and 0.30 eV for the spin of the negative moments, which add in squares. In these sums the two spins have 0.03 and 0.00 states per eV and atom. With one relaxation time, the current's spin polarisation is 34%, in favour of the spin of the negative moments.", "In this method it has few carriers, whose number rests on a slight overlap of the bands, so these figures are only rough.", "The remaining notes are on the crystal's structure and ground state.", "r²SCAN puts europium's filled 4f states too high, which often closes a gap, and then makes its magnetic order unreliable. In that functional the crystal's electrons nearly fill whole bands, so the real one may well be a semiconductor."]}, "run_times": {"this_property": ["r²SCAN single point with band energies, 6 runs (24 atoms, 300 k-points, spin-polarised): from 7.8 min (bands at 47 k-points) to 45 min (bands at 320 k-points) on 16 vCPUs (Intel Xeon), summing to 3.3 h.", "r²SCAN single point with band energies, 4 runs (24 atoms, 300 k-points, spin-polarised): from 7.6 min (bands at 320 k-points) to 12 min (bands at 283 k-points) on 32 vCPUs (Intel Xeon), summing to 38 min.", "BoltzTraP2, band interpolation and Boltzmann transport, 3 runs (24 atoms, 21 bands): from 4 s (120 irreducible k-points) to 6 s (283 irreducible k-points) on 4 vCPUs (AMD EPYC), summing to 15 s.", "Together these used 73 vCPU-hours."]}}